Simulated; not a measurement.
{"subject": "Diffusion of C in place of N, with one N vacancy, along the Σ5 (210)[001] symmetric tilt boundary of TiN (rock salt)", "series": ["Vacancies, alone or with a guest, diffusing along the Σ5 (210)[001] symmetric tilt boundary of TiN (rock salt), in which the moving element changes", "Diffusion of C in place of N, with one N vacancy, along grain boundaries of TiN (rock salt), in which the boundary changes"], "method": "Plane-wave PAW r²SCAN, at a cutoff of 510 eV, with no spin–orbit coupling, zero-point energy, tunnelling or entropy. The periodic cell has 208 sites and one defect, 8.5 Å from its images. Its size is fixed, as are the atoms at its second boundary, 13.3 Å away. The perfect crystal's cell has 128 sites, and meshes that are about as dense. A learned potential proposed the defect's forms and the hops between them, some of several atoms at once, within about 4.5 Å of the boundary. An optimiser of ours then relaxed on r²SCAN's forces the forms that might be lowest, and the forms and saddles of the lowest routes, aiming at 0.03 eV/Å, on 5 k-points and with a Gaussian smearing of 0.25 eV. Those runs had no spin. It passed by those of the host's hops that the potential, corrected by the case's DFT results, put about 0.3 eV or more under their route's top. Hops in which atoms pass from site to site in a ring round the cell were left out. Each relaxed hop was traced from end to end, in steps that move no atom by more than about 1 Å, so a short one may have no points but its ends and its top. No frequencies were calculated. Each energy is a single point on 28 k-points, with a search for lower electronic states, extrapolated from a smearing of 0.15 eV. There the program solves a few k-points and interpolates to the rest, and the search's trials take a coarser mesh. The other methods are such single points on r²SCAN's deciding structures, on 28 k-points, scaled to their own volume of TiN: PBEsol (480 eV, lengths × 0.9931) and RPBE (480 eV, lengths × 1.01). Lengths, charges and moments are r²SCAN's. A route is a chain of hops that carries C on without end, at least partly along the named direction, and its migration barrier is its highest point over that defect's lowest form. A guest and its vacancy or extra atom travel together, within about half the cell's width, so routes on which they part are left out. Of the host's atoms only N was sent from site to site, so forms and routes with antisites weren't sought, though any that turned up count. They could raise or lower the barrier. Each migration barrier counts from the lowest state in its own cell, so where the boundary binds the mover it can have a higher one than the crystal and still carry more.", "known_errors": "In random cases without a gap, a second search, twice as hard and on another potential, changed the easiest direction's value by 0.03 eV on average (2% of the mean value), and by over 0.1 eV in 4 of 32, and the other direction's by 0.02 eV on average (1% of the mean value), and by over 0.1 eV in 3 of 32. In tests, mostly of metals' grain boundaries, a new search in a cell of about twice the area changed the easiest direction's value by 0.15 eV on average (8% of the mean value), and by over 0.1 eV in 7 of 12, and the other direction's by 0.13 eV on average (6% of the mean value), and by over 0.1 eV in 3 of 11. One ordered boundary or interface at 0 K isn't a real one, which is more disordered and has many routes.", "lab_check": "Too few measurements could be compared to pass or fail our migration barriers in conducting compounds. The mean error of r²SCAN was 1.56 eV for 3 loosely measured activation energies of guests in films of TiN (205% of their size, with all of ours too high). Such measurements disagree widely, and a film may have open gaps between its grains.", "clean_boundary": {"method": "r²SCAN", "crystal": "rock salt", "sigma": 5, "disorientation_deg": 36.87, "energy_J_m2": 1.81, "excess_volume_A": 0.96, "work_of_separation_J_m2": 2.73, "roomiest_hole_radius_A": 2.38, "roomiest_hole_radius_in_the_bulk_A": 1.83, "repeat_in_coincidence_cells": 1, "found_by": "A search of 659 trials on interatomic potentials, ranked by the learned PET-MAD, varied the grains' slide, the boundary's number of atoms and its repeat, at the crystal's composition. r²SCAN relaxed the lowest candidates, and this is the lowest of those that ended soundly, or the simplest that ties with it."}, "in_the_perfect_crystal": [{"defect": "C in place of N, with one N vacancy", "searched": {"PET-MAD": {"starts": 20, "forms": 5, "paths": 11}, "r²SCAN": {"forms": 4, "paths": 1}}, "forms": [{"form": "A", "C": {"neighbours_A": {"Ti": [2.05, 2.09, 2.1, 2.1, 2.11, 2.11]}, "next_atom_beyond_those_A": 2.99, "Voronoi_volume_A3": 9.2, "from_the_nearest_N_site_A": 0.0}, "emptiest_N_site_before_it_was_emptied": {"neighbours_A": {"Ti": [2.12, 2.12, 2.12, 2.12, 2.12, 2.12]}, "next_atom_beyond_those_A": 2.99, "Voronoi_volume_A3": 9.5}, "nearest_atom_to_that_site_now_A": 2.18, "C_to_that_A": 4.23, "over_the_lowest_form_eV": {"r²SCAN": 0.0}}, {"form": "B", "C": {"neighbours_A": {"Ti": [2.1, 2.1, 2.1, 2.1, 2.1, 2.1]}, "next_atom_beyond_those_A": 3.0, "Voronoi_volume_A3": 9.3, "from_the_nearest_N_site_A": 0.0}, "emptiest_N_site_before_it_was_emptied": {"neighbours_A": {"Ti": [2.12, 2.12, 2.12, 2.12, 2.12, 2.12]}, "next_atom_beyond_those_A": 2.99, "Voronoi_volume_A3": 9.5}, "nearest_atom_to_that_site_now_A": 2.18, "C_to_that_A": 5.18, "over_the_lowest_form_eV": {"r²SCAN": 0.07}}, {"form": "C", "C": {"neighbours_A": {"Ti": [2.09, 2.09, 2.1, 2.11, 2.11, 2.11]}, "next_atom_beyond_those_A": 2.99, "Voronoi_volume_A3": 9.3, "from_the_nearest_N_site_A": 0.02}, "emptiest_N_site_before_it_was_emptied": {"neighbours_A": {"Ti": [2.12, 2.12, 2.12, 2.12, 2.12, 2.12]}, "next_atom_beyond_those_A": 2.99, "Voronoi_volume_A3": 9.5}, "nearest_atom_to_that_site_now_A": 2.19, "C_to_that_A": 2.97, "over_the_lowest_form_eV": {"r²SCAN": 0.08}}], "main_hops": [{"hop": 1, "between_forms": ["C", "C"], "atoms_that_move_A": [["C", 2.96]], "C_at_the_top": {"neighbours_A": {"Ti": [1.86, 1.86]}, "next_atom_beyond_those_A": 2.43, "Voronoi_volume_A3": 10.8, "Bader_charge_e": -1.77}, "top_over_its_two_ends_eV": {"r²SCAN": [4.47, 4.47]}, "top_over_the_lowest_form_eV": {"r²SCAN": 4.55}}], "lowest_route_in_any_direction": {"hops_in_a_repeat": 7, "repeat_A": 3.0, "highest_hop": 1, "migration_barrier_eV": {"r²SCAN": 4.55, "PBEsol": 4.42, "RPBE": 4.13}}}], "at_the_boundary": [{"defect": "C in place of N, with one N vacancy", "searched": {"PET-MAD": {"starts": 100, "forms": 136, "paths": 671}, "r²SCAN": {"forms": 32, "paths": 17, "further_tops_looked_at": 13}}, "forms": [{"form": "A", "C": {"height_A": 2.8, "neighbours_A": {"Ti": [2.06, 2.08, 2.1, 2.1, 2.11, 2.14]}, "next_atom_beyond_those_A": 2.98, "Voronoi_volume_A3": 9.3, "from_the_nearest_N_site_A": 0.01}, "emptiest_N_site_before_it_was_emptied": {"height_A": 4.73, "neighbours_A": {"Ti": [2.12, 2.12, 2.12, 2.12, 2.12, 2.14]}, "next_atom_beyond_those_A": 2.97, "Voronoi_volume_A3": 9.6}, "nearest_atom_to_that_site_now_A": 2.18, "C_to_that_A": 4.24, "over_the_lowest_form_eV": {"r²SCAN": 0.0}}, {"form": "B", "C": {"height_A": 1.8, "neighbours_A": {"Ti": [1.97, 2.04, 2.12, 2.13, 2.22]}, "next_atom_beyond_those_A": 2.92, "Voronoi_volume_A3": 13.0, "from_the_nearest_N_site_A": 0.08, "Bader_charge_e": -1.9}, "emptiest_N_site_before_it_was_emptied": {"height_A": 0.98, "neighbours_A": {"Ti": [2.0, 2.07, 2.1, 2.12, 2.12]}, "next_atom_beyond_those_A": 2.89, "Voronoi_volume_A3": 11.7}, "nearest_atom_to_that_site_now_A": 2.03, "C_to_that_A": 2.9, "over_the_lowest_form_eV": {"r²SCAN": 0.69}}, {"form": "C", "C": {"height_A": 0.93, "neighbours_A": {"Ti": [2.0, 2.09, 2.1, 2.12, 2.15]}, "next_atom_beyond_those_A": 2.89, "Voronoi_volume_A3": 12.2, "from_the_nearest_N_site_A": 0.07, "Bader_charge_e": -1.95}, "emptiest_N_site_before_it_was_emptied": {"height_A": 0.98, "neighbours_A": {"Ti": [2.0, 2.07, 2.1, 2.12, 2.12]}, "next_atom_beyond_those_A": 2.89, "Voronoi_volume_A3": 11.7}, "nearest_atom_to_that_site_now_A": 2.03, "C_to_that_A": 2.82, "over_the_lowest_form_eV": {"r²SCAN": 0.79}}, {"form": "D", "C": {"height_A": 0.98, "neighbours_A": {"Ti": [2.01, 2.05, 2.09, 2.1, 2.13]}, "next_atom_beyond_those_A": 2.88, "Voronoi_volume_A3": 11.8, "from_the_nearest_N_site_A": 0.07, "Bader_charge_e": -1.94}, "emptiest_N_site_before_it_was_emptied": {"height_A": 1.88, "neighbours_A": {"Ti": [1.94, 2.01, 2.12, 2.12, 2.17]}, "next_atom_beyond_those_A": 2.93, "Voronoi_volume_A3": 12.5}, "nearest_atom_to_that_site_now_A": 1.97, "C_to_that_A": 2.88, "over_the_lowest_form_eV": {"r²SCAN": 1.12}}, {"form": "E", "C": {"height_A": 0.0, "neighbours_A": {"Ti": [2.05, 2.05]}, "next_atom_beyond_those_A": 2.46, "Voronoi_volume_A3": 14.7, "from_the_nearest_N_site_A": 2.06, "Bader_charge_e": -1.67}, "emptiest_N_site_before_it_was_emptied": {"height_A": 0.98, "neighbours_A": {"Ti": [2.0, 2.07, 2.1, 2.12, 2.12]}, "next_atom_beyond_those_A": 2.89, "Voronoi_volume_A3": 11.7}, "nearest_atom_to_that_site_now_A": 1.95, "C_to_that_A": 2.07, "over_the_lowest_form_eV": {"r²SCAN": 3.14}}], "main_hops": [{"hop": 1, "between_forms": ["C", "E"], "atoms_that_move_A": [["C", 2.0]], "C_at_the_top": {"height_A": 0.29, "neighbours_A": {"Ti": [1.97, 1.99]}, "next_atom_beyond_those_A": 2.59, "Voronoi_volume_A3": 15.2, "Bader_charge_e": -1.72}, "top_over_its_two_ends_eV": {"r²SCAN": [2.48, 0.13]}, "top_over_the_lowest_form_eV": {"r²SCAN": 3.27}}, {"hop": 2, "between_forms": ["B", "D"], "atoms_that_move_A": [["C", 2.84]], "C_at_the_top": {"height_A": 0.49, "neighbours_A": {"Ti": [1.88, 1.96, 2.01]}, "next_atom_beyond_those_A": 2.64, "Voronoi_volume_A3": 15.2, "Bader_charge_e": -1.71}, "top_over_its_two_ends_eV": {"r²SCAN": [2.83, 2.4]}, "top_over_the_lowest_form_eV": {"r²SCAN": 3.52}}], "lowest_route_along_[001]": {"hops_in_a_repeat": 20, "repeat_A": {"[001]": 4.23, "[1-20]": 0.0}, "highest_hop": 1, "migration_barrier_eV": {"r²SCAN": 3.27, "PBEsol": 3.12, "RPBE": 3.19}}, "lowest_route_along_[1-20]": {"hops_in_a_repeat": 15, "repeat_A": {"[001]": 2.12, "[1-20]": 4.73}, "highest_hop": 2, "migration_barrier_eV": {"r²SCAN": 3.52, "PBEsol": 3.48, "RPBE": 3.38}}}], "result": {"in the perfect crystal": {"migration_barrier_eV": {"r²SCAN": 4.55, "PBEsol": 4.42, "RPBE": 4.13}}, "along [001]": {"migration_barrier_eV": {"r²SCAN": 3.27, "PBEsol": 3.12, "RPBE": 3.19}}, "along [1-20]": {"migration_barrier_eV": {"r²SCAN": 3.52, "PBEsol": 3.48, "RPBE": 3.38}}, "segregation_energy_eV_negative_if_bound": {"r²SCAN": -0.05, "PBEsol": -0.03, "RPBE": -0.03}, "easiest_top_over_the_lowest_state_in_the_perfect_crystal_eV": {"r²SCAN": 3.21, "PBEsol": 3.09, "RPBE": 3.16}, "easiest_direction_less_the_perfect_crystal_eV": {"r²SCAN": -1.28, "PBEsol": -1.3, "RPBE": -0.94}, "agreement": "The methods agree on the sign. In r²SCAN, PBEsol and RPBE the migration barrier is lower along the boundary. They span 0.36 eV, or 28% of the largest.", "with_the_segregation_energy_counted": {"about": "That difference plus the segregation energy is the change in the activation energy of the flux that this defect carries, while it's dilute and in equilibrium with the perfect crystal. A strongly bound one soon fills its sites, and then gains less. Another defect may carry more.", "easiest_direction_less_the_perfect_crystal_eV": {"r²SCAN": -1.33, "PBEsol": -1.33, "RPBE": -0.97}, "agreement": "The methods agree on the sign. In r²SCAN, PBEsol and RPBE that flux has a lower activation energy along the boundary. They span 0.36 eV, or 27% of the largest."}, "log10_rates": {"about": "The common logarithm of (kT/h) exp(−E/kT), per second, with that migration barrier as E. The prefactor is assumed, and entropies and correlation are left out, so it may be off by a few powers of ten. It's for a defect that is already there.", "at_100_C": {"easiest direction": {"r²SCAN": -31.3, "PBEsol": -29.2, "RPBE": -30.2, "spread": 2.1}, "perfect crystal": {"r²SCAN": -48.6, "PBEsol": -46.8, "RPBE": -42.9, "spread": 5.7}}, "at_400_C": {"easiest direction": {"r²SCAN": -11.3, "PBEsol": -10.2, "RPBE": -10.7, "spread": 1.1}, "perfect crystal": {"r²SCAN": -20.9, "PBEsol": -19.9, "RPBE": -17.8, "spread": 3.1}}}}, "structures": {"of": "C in place of N, with one N vacancy, at the boundary, relaxed in r²SCAN", "cell_A": [[8.4644, 0.0, 0.0], [0.0, 9.4634, 0.0], [0.0, 0.0, 26.5286]], "boundary_at_z_A": 13.26, "symbols": "Ti Ti Ti Ti Ti Ti Ti Ti N N N N N N N N N N N N N N N N Ti Ti Ti Ti Ti Ti Ti Ti Ti Ti Ti Ti Ti Ti Ti Ti Ti Ti Ti Ti Ti Ti Ti Ti Ti Ti Ti Ti Ti Ti Ti Ti Ti Ti Ti Ti Ti Ti Ti Ti Ti Ti Ti Ti Ti Ti Ti Ti Ti Ti Ti Ti Ti Ti Ti Ti Ti Ti Ti Ti Ti Ti Ti Ti Ti Ti Ti Ti Ti Ti Ti Ti Ti Ti Ti Ti Ti Ti Ti Ti Ti Ti Ti Ti Ti Ti Ti Ti Ti Ti Ti Ti Ti Ti Ti Ti N N N N N N N N N N N N N N N N N N N N N N N N N N N N N N N N N N N N N N N N N N N N N N N N N N N N N N N N N N N N N N N N N N N N N N N N N N N N N N N N N N N N N N C", "lowest_form_A": [[2.12, 4.11, 1.01], [0.0, 4.11, 25.52], [6.35, 4.11, 1.01], [4.23, 4.11, 25.52], [4.23, 8.84, 1.01], [2.12, 8.84, 25.52], [8.46, 8.84, 1.01], [6.35, 8.84, 25.52], [0.0, 4.19, 0.98], [2.12, 2.37, 1.88], [0.0, 2.37, 24.65], [2.12, 4.19, 25.55], [4.23, 4.19, 0.98], [6.35, 2.37, 1.88], [4.23, 2.37, 24.65], [6.35, 4.19, 25.55], [2.12, 8.93, 0.98], [4.23, 7.1, 1.88], [2.12, 7.1, 24.65], [4.23, 8.93, 25.55], [6.35, 8.93, 0.98], [8.46, 7.1, 1.88], [6.35, 7.1, 24.65], [8.46, 8.93, 25.55], [0.0, 2.42, 2.04], [2.12, 0.57, 2.77], [2.12, 3.35, 3.81], [-0.0, 1.37, 4.74], [-0.0, 4.24, 5.68], [2.12, 2.36, 6.63], [-0.0, 0.55, 7.57], [-0.0, 3.34, 8.53], [2.09, 1.36, 9.44], [2.1, 4.18, 10.49], [-0.0, 2.32, 11.23], [2.12, 0.62, 12.25], [-0.0, 0.63, 14.28], [2.12, 2.31, 15.32], [-0.0, 4.17, 16.04], [-0.0, 1.39, 17.09], [2.12, 3.35, 18.02], [2.12, 0.49, 18.93], [-0.0, 2.37, 19.9], [2.12, 4.25, 20.87], [2.12, 1.39, 21.78], [0.0, 3.34, 22.71], [-0.0, 0.56, 23.76], [2.12, 2.42, 24.48], [4.23, 2.42, 2.04], [6.35, 0.57, 2.77], [6.34, 3.35, 3.81], [4.23, 1.38, 4.74], [4.23, 4.24, 5.67], [6.34, 2.36, 6.63], [4.23, 0.51, 7.59], [4.23, 3.35, 8.52], [6.37, 1.36, 9.44], [6.36, 4.18, 10.49], [4.23, 2.32, 11.21], [6.34, 0.62, 12.25], [4.23, 0.62, 14.28], [6.35, 2.31, 15.31], [4.23, 4.17, 16.04], [4.23, 1.39, 17.09], [6.35, 3.35, 18.02], [6.35, 0.49, 18.93], [4.23, 2.37, 19.9], [6.35, 4.25, 20.87], [6.35, 1.39, 21.78], [4.23, 3.34, 22.71], [4.23, 0.56, 23.76], [6.35, 2.42, 24.48], [2.12, 7.15, 2.04], [4.23, 5.29, 2.76], [4.23, 8.08, 3.81], [2.12, 6.12, 4.75], [2.1, 8.97, 5.68], [4.23, 7.09, 6.62], [2.1, 5.24, 7.59], [2.2, 8.07, 8.52], [4.23, 6.1, 9.45], [4.23, 8.91, 10.51], [2.08, 7.06, 11.2], [4.23, 5.37, 12.25], [2.11, 5.36, 14.28], [4.23, 7.05, 15.32], [2.11, 8.9, 16.04], [2.12, 6.12, 17.09], [4.23, 8.08, 18.02], [4.23, 5.22, 18.93], [2.12, 7.1, 19.9], [4.23, 8.98, 20.87], [4.23, 6.12, 21.78], [2.12, 8.07, 22.71], [2.12, 5.3, 23.76], [4.23, 7.15, 24.48], [6.35, 7.15, 2.04], [8.46, 5.29, 2.77], [8.46, 8.08, 3.82], [6.34, 6.12, 4.75], [6.36, 8.97, 5.68], [8.46, 7.08, 6.55], [6.36, 5.24, 7.59], [6.26, 8.07, 8.52], [8.46, 6.06, 9.46], [8.46, 8.95, 10.57], [6.38, 7.06, 11.2], [8.46, 5.37, 12.26], [6.35, 5.36, 14.28], [8.46, 7.04, 15.32], [6.35, 8.9, 16.04], [6.35, 6.12, 17.09], [8.46, 8.08, 18.02], [8.46, 5.22, 18.93], [6.35, 7.1, 19.9], [8.46, 8.98, 20.87], [8.46, 6.12, 21.78], [6.35, 8.07, 22.71], [6.35, 5.3, 23.76], [8.46, 7.15, 24.48], [0.0, 0.47, 2.8], [-0.0, 3.32, 3.79], [2.12, 1.42, 4.73], [2.12, 4.26, 5.72], [-0.0, 2.36, 6.62], [2.11, 0.46, 7.54], [2.12, 3.3, 8.53], [-0.0, 1.4, 9.48], [2.12, 2.35, 11.37], [-0.0, 0.53, 12.29], [2.12, 0.54, 14.25], [-0.0, 2.36, 15.15], [2.12, 4.26, 16.08], [2.12, 1.41, 17.06], [-0.0, 3.31, 18.0], [-0.0, 0.47, 18.99], [2.12, 2.37, 19.9], [0.0, 4.26, 20.81], [-0.0, 1.43, 21.8], [2.12, 3.33, 22.74], [2.12, 0.47, 23.72], [4.23, 0.47, 2.8], [4.23, 3.32, 3.79], [6.35, 1.42, 4.73], [6.35, 4.26, 5.72], [4.23, 2.37, 6.62], [6.35, 0.46, 7.54], [6.34, 3.3, 8.53], [4.23, 1.41, 9.48], [4.23, 4.26, 10.46], [6.34, 2.35, 11.37], [4.23, 0.55, 12.29], [6.34, 0.54, 14.25], [4.23, 2.36, 15.15], [6.35, 4.26, 16.08], [6.35, 1.41, 17.06], [4.23, 3.31, 18.0], [4.23, 0.47, 18.99], [6.35, 2.37, 19.9], [4.23, 4.26, 20.81], [4.23, 1.43, 21.8], [6.35, 3.33, 22.74], [6.35, 0.47, 23.72], [2.12, 5.21, 2.81], [2.12, 8.06, 3.79], [4.23, 6.15, 4.72], [4.23, 8.99, 5.71], [2.11, 7.1, 6.63], [4.23, 5.2, 7.54], [4.23, 8.04, 8.52], [2.12, 8.99, 10.45], [4.23, 7.09, 11.37], [2.12, 5.3, 12.29], [4.23, 5.28, 14.25], [2.11, 7.09, 15.15], [4.23, 8.99, 16.08], [4.23, 6.14, 17.06], [2.12, 8.04, 18.0], [2.12, 5.2, 18.99], [4.23, 7.1, 19.9], [2.12, 8.99, 20.81], [2.12, 6.16, 21.8], [4.23, 8.06, 22.74], [4.23, 5.2, 23.72], [6.35, 5.21, 2.81], [6.35, 8.06, 3.79], [8.46, 6.15, 4.72], [8.46, 8.99, 5.72], [6.35, 7.1, 6.63], [8.46, 5.21, 7.55], [10.58, 6.14, 9.46], [6.35, 6.14, 9.46], [6.35, 8.99, 10.45], [8.46, 7.1, 11.36], [6.34, 5.3, 12.29], [8.46, 5.27, 14.26], [6.35, 7.09, 15.15], [8.46, 8.99, 16.08], [8.46, 6.14, 17.06], [6.35, 8.04, 18.0], [6.35, 5.2, 18.99], [8.46, 7.1, 19.9], [6.35, 8.99, 20.81], [6.35, 6.16, 21.8], [8.46, 8.06, 22.74], [8.46, 5.2, 23.72], [-0.0, 4.26, 10.46]], "top_of_the_easiest_route_A": [[2.12, 4.11, 1.01], [0.0, 4.11, 25.52], [6.35, 4.11, 1.01], [4.23, 4.11, 25.52], [4.23, 8.84, 1.01], [2.12, 8.84, 25.52], [8.46, 8.84, 1.01], [6.35, 8.84, 25.52], [0.0, 4.19, 0.98], [2.12, 2.37, 1.88], [0.0, 2.37, 24.65], [2.12, 4.19, 25.55], [4.23, 4.19, 0.98], [6.35, 2.37, 1.88], [4.23, 2.37, 24.65], [6.35, 4.19, 25.55], [2.12, 8.93, 0.98], [4.23, 7.1, 1.88], [2.12, 7.1, 24.65], [4.23, 8.93, 25.55], [6.35, 8.93, 0.98], [8.46, 7.1, 1.88], [6.35, 7.1, 24.65], [8.46, 8.93, 25.55], [-0.0, 2.42, 2.04], [2.11, 0.56, 2.78], [2.11, 3.34, 3.82], [-0.01, 1.37, 4.74], [-0.01, 4.24, 5.67], [2.11, 2.34, 6.63], [-0.0, 0.47, 7.62], [-0.02, 3.3, 8.52], [2.08, 1.37, 9.45], [2.1, 4.16, 10.51], [0.01, 2.33, 11.23], [2.18, 0.5, 12.25], [-0.08, 0.54, 14.29], [2.1, 2.36, 15.3], [0.01, 4.2, 16.02], [0.04, 1.41, 17.08], [2.13, 3.35, 18.0], [2.12, 0.52, 18.92], [0.0, 2.38, 19.9], [2.12, 4.26, 20.86], [2.12, 1.39, 21.79], [0.0, 3.35, 22.7], [0.0, 0.57, 23.75], [2.12, 2.42, 24.48], [4.23, 2.42, 2.04], [6.35, 0.56, 2.77], [6.34, 3.34, 3.82], [4.23, 1.38, 4.75], [4.22, 4.24, 5.67], [6.34, 2.34, 6.64], [4.22, 0.47, 7.61], [4.22, 3.32, 8.52], [6.36, 1.36, 9.46], [6.32, 4.12, 10.51], [4.19, 2.29, 11.23], [6.23, 0.57, 12.23], [4.36, 0.65, 14.33], [6.4, 2.35, 15.31], [4.24, 4.18, 16.03], [4.22, 1.41, 17.08], [6.36, 3.36, 18.01], [6.36, 0.51, 18.93], [4.24, 2.38, 19.89], [6.36, 4.26, 20.86], [6.35, 1.4, 21.78], [4.24, 3.36, 22.7], [4.23, 0.57, 23.76], [6.35, 2.42, 24.48], [2.12, 7.15, 2.05], [4.23, 5.3, 2.77], [4.23, 8.07, 3.82], [2.11, 6.11, 4.75], [2.11, 8.96, 5.67], [4.23, 7.08, 6.63], [2.1, 5.2, 7.6], [2.11, 8.06, 8.53], [4.18, 6.1, 9.46], [4.23, 8.88, 10.48], [2.02, 7.11, 11.33], [4.21, 5.35, 12.25], [2.11, 5.38, 14.28], [4.23, 7.06, 15.31], [2.14, 8.89, 16.13], [2.1, 6.12, 17.08], [4.25, 8.11, 17.99], [4.24, 5.23, 18.93], [2.13, 7.12, 19.88], [4.24, 8.99, 20.86], [4.24, 6.12, 21.79], [2.12, 8.08, 22.71], [2.12, 5.3, 23.76], [4.23, 7.16, 24.48], [6.35, 7.15, 2.05], [8.46, 5.3, 2.77], [8.46, 8.07, 3.82], [6.34, 6.1, 4.74], [6.34, 8.96, 5.67], [8.45, 7.08, 6.63], [6.33, 5.19, 7.6], [6.34, 8.06, 8.53], [8.47, 6.06, 9.44], [8.46, 8.85, 10.47], [6.34, 7.0, 11.21], [8.45, 5.32, 12.25], [6.35, 5.38, 14.28], [8.51, 7.13, 15.2], [6.35, 8.92, 16.07], [6.39, 6.14, 17.07], [8.47, 8.1, 17.99], [8.47, 5.24, 18.93], [6.36, 7.11, 19.89], [8.47, 8.99, 20.86], [8.47, 6.13, 21.79], [6.35, 8.08, 22.7], [6.35, 5.3, 23.75], [8.46, 7.16, 24.48], [-0.0, 0.47, 2.81], [-0.0, 3.32, 3.79], [2.11, 1.41, 4.73], [2.11, 4.24, 5.72], [-0.01, 2.35, 6.63], [2.11, 0.45, 7.55], [2.1, 3.29, 8.54], [-0.01, 1.38, 9.5], [-0.02, 4.2, 10.47], [2.08, 2.32, 11.39], [0.03, 2.39, 15.14], [2.13, 4.26, 16.06], [2.12, 1.43, 17.04], [0.01, 3.33, 17.99], [0.01, 0.49, 18.98], [2.12, 2.38, 19.9], [0.01, 4.27, 20.81], [0.0, 1.43, 21.8], [2.12, 3.33, 22.74], [2.12, 0.48, 23.72], [4.23, 0.47, 2.81], [4.23, 3.32, 3.79], [6.34, 1.41, 4.73], [6.34, 4.24, 5.72], [4.22, 2.35, 6.64], [6.34, 0.45, 7.56], [6.33, 3.28, 8.55], [4.22, 1.39, 9.49], [4.21, 4.23, 10.47], [6.33, 2.31, 11.4], [4.22, 0.49, 12.34], [6.36, 0.57, 14.23], [4.25, 2.38, 15.14], [6.36, 4.29, 16.07], [6.36, 1.44, 17.05], [4.24, 3.33, 17.99], [4.24, 0.49, 18.98], [6.36, 2.38, 19.9], [4.24, 4.27, 20.81], [4.24, 1.43, 21.8], [6.35, 3.33, 22.74], [6.35, 0.48, 23.72], [2.11, 5.2, 2.81], [2.11, 8.05, 3.79], [4.23, 6.15, 4.73], [4.23, 8.98, 5.72], [2.11, 7.08, 6.64], [4.22, 5.18, 7.56], [4.22, 8.01, 8.53], [2.1, 6.13, 9.5], [2.13, 8.99, 10.42], [4.21, 7.07, 11.38], [2.1, 5.26, 12.29], [4.23, 5.3, 14.25], [2.15, 7.11, 15.18], [4.24, 9.02, 16.06], [4.24, 6.16, 17.05], [2.13, 8.06, 17.99], [2.12, 5.22, 18.98], [4.24, 7.11, 19.89], [2.12, 9.01, 20.81], [2.12, 6.17, 21.79], [4.24, 8.06, 22.74], [4.23, 5.21, 23.72], [6.34, 5.2, 2.81], [6.34, 8.05, 3.79], [8.46, 6.15, 4.73], [8.46, 8.98, 5.72], [6.34, 7.08, 6.64], [8.45, 5.18, 7.54], [8.45, 8.01, 8.54], [6.32, 6.11, 9.47], [6.35, 8.95, 10.48], [8.4, 6.99, 11.29], [6.33, 5.25, 12.29], [8.46, 5.3, 14.24], [6.35, 7.12, 15.14], [8.47, 9.02, 16.07], [8.48, 6.17, 17.03], [6.36, 8.05, 18.0], [6.36, 5.22, 18.97], [8.47, 7.11, 19.89], [6.36, 9.01, 20.81], [6.35, 6.17, 21.79], [8.47, 8.06, 22.74], [8.47, 5.21, 23.72], [0.74, -0.67, 12.97]]}, "run_times": ["search for forms and paths on the learned potential PET-MAD (207 atoms): 6,194 s on 16 vCPUs (Intel Xeon).", "r²SCAN relaxations of forms, paths and saddles in the DFT code, 15 runs (207 atoms): 31 to 189 s each on one H100.", "force constants on the learned potential PET-MAD, from which DFT's optimiser starts, 14 runs (207 atoms): 49 to 303 s each on 8 vCPUs (AMD EPYC, Intel Xeon).", "search for forms and paths on the learned potential PET-MAD, 10 runs (127 to 207 atoms): 4 to 539 s each on 8 vCPUs (AMD EPYC, Intel Xeon).", "r²SCAN single point, with a search for lower electronic states, in the DFT code, 11 runs (127 to 207 atoms): 30 to 69 s each on one H100.", "PBEsol stresses of the perfect crystal, for its lattice, in the DFT code (2 atoms): 5 s on 16 vCPUs (AMD EPYC).", "PBEsol single point, with a search for lower electronic states, in the DFT code, 5 runs (127 to 207 atoms): 20 to 37 s each on one H100.", "RPBE stresses of the perfect crystal, for its lattice, in the DFT code (2 atoms): 5 s on 16 vCPUs (AMD EPYC).", "RPBE single point, with a search for lower electronic states, in the DFT code, 5 runs (127 to 207 atoms): 19 to 53 s each on one H100.", "r²SCAN single point, with a search for lower electronic states, in the DFT code, 2 runs (128 to 208 atoms): 316 to 851 s each on 16 vCPUs (AMD EPYC).", "PBEsol single point, with a search for lower electronic states, in the DFT code, 2 runs (128 to 208 atoms): 151 to 520 s each on 16 vCPUs (AMD EPYC).", "RPBE single point, with a search for lower electronic states, in the DFT code, 2 runs (128 to 208 atoms): 141 to 496 s each on 16 vCPUs (AMD EPYC).", "r²SCAN relaxations of forms, paths and saddles in the DFT code, 4 runs (127 atoms): 417 to 727 s each on 8 vCPUs (AMD EPYC 9755)."]}